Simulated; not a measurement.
{"title": "Diffusion of Nb through MoSi₂, as an interstitial", "series": ["Guests in MoSi₂, between the sites", "Nb in silicides, between the sites"], "method": "Plane-wave PAW DFT in our DFT code, in a neutral periodic cell of the ideal crystal, of fixed size, at 0 K, with no zero-point energy or spin–orbit coupling. The learned potential PET-OMat-S 1.0 proposed starting structures, and gives none of the values. r²SCAN relaxed them with quicker settings: a 2×2×2 k-mesh, a smearing of 0.2 eV, coarser grids, larger cores for a host's late metals, and plane waves that fade out around 390 eV. r²SCAN's energies are single points at those structures, on a 5×5×5 mesh (interpolated from a coarser one) with that cutoff at 450 eV and a search for lower electronic and magnetic states, and are extrapolated from a smearing of 0.1 eV to none. PBEsol, RPBE and optB86b-vdW gave single points on the coarse mesh, with spin only where r²SCAN has moments and with those structures stretched to each one's own lattice, and take r²SCAN's correction for the mesh.", "search": "The potential found 10 forms and tried 62 paths between them. r²SCAN then made 12 relaxations, screened the saddles that could matter by single points, and made 8 climbing-image elastic bands, from bent starts. No saddle's vibrations were calculated. The search lets the guest push out a host atom that stays near, but adds no other defect to the ideal crystal. This is diffusion through the perfect lattice, while in a real film grain boundaries are often much faster.", "definitions": "The migration barrier is the highest saddle of the lowest path found on which the guest can travel without end, over the defect's lowest form. The highest saddle over the guest's own element is the solution energy plus the barrier. The guest comes from body-centred cubic Nb. A relaxation volume is by how much the defect would swell the crystal at a fixed shape (which the bulk modulus also assumes), and directions are on the conventional cell's three axes.", "known_errors": "Interstitials' barriers in compounds haven't been checked against measurements. In tests, a final mesh 1.6 times as dense moved 9 barriers by 0.01 eV on average (0.4% of their size, and 0.03 eV at most), and 21 vacancies' formation energies by 0.03 eV on average (1.4% of their size, and 0.13 eV at most). Cells of twice the size moved 14 barriers by 0.09 eV on average (3.0% of their size, and 0.39 eV at most), and 12 vacancies' formation energies by 0.07 eV on average (2.3% of their size, and 0.29 eV at most). VASP in our DFT code's place moved 7 barriers by 0.01 eV on average (0.3% of their size, and 0.02 eV at most), and 4 vacancies' formation energies by 0.01 eV on average (0.3% of their size, and 0.02 eV at most). The search can miss a lower path or form. Of 53 routes that a test searched again, twice as hard and with other potentials, 4 ended with a saddle or a resting form over 0.1 eV lower, and 2 with one that much higher, by up to 23% of the barrier. ", "host": {"name": "MoSi₂", "structure": "tetragonal MoSi₂ type", "space_group": "I4/mmm (139)", "r²SCAN lattice constants, Å": [3.202, 3.202, 7.819], "r²SCAN bulk modulus, GPa": 219, "supercell": "192 sites, at least 15.01 Å from their images", "formation energy, eV per atom": {"r²SCAN": -0.47, "PBEsol": -0.6, "RPBE": -0.46, "optB86b-vdW": -0.46}, "r²SCAN mean Bader charges, e": {"Mo": 0.15, "Si": -0.08}, "r²SCAN chemical potentials, in eV from the pure elements'": {"Mo-rich": {"Mo": 0.0, "Si": -0.71}, "Si-rich": {"Mo": -1.41, "Si": 0.0}}}, "values": {"migration barrier, eV": {"r²SCAN": 1.6, "PBEsol": 1.63, "RPBE": 1.59, "optB86b-vdW": 1.59}, "solution energy, eV": {"r²SCAN": 7.17, "PBEsol": 7.15, "RPBE": 6.7, "optB86b-vdW": 6.72}, "highest saddle over the guest's own element, eV": {"r²SCAN": 8.77, "PBEsol": 8.78, "RPBE": 8.29, "optB86b-vdW": 8.31}, "directions": "That barrier is for travel within the (0 0 1) plane or any equivalent.", "migration barrier in all three dimensions (an upper bound), eV": {"r²SCAN": 3.62, "PBEsol": 3.37, "RPBE": 3.26, "optB86b-vdW": 3.26}, "with the guest never resting on a host atom's site": {"lowest such form over the lowest of all, eV": {"r²SCAN": 0.42, "PBEsol": 0.4, "RPBE": 0.42, "optB86b-vdW": 0.41}, "migration barrier from that form, eV": {"r²SCAN": 1.18, "PBEsol": 1.23, "RPBE": 1.17, "optB86b-vdW": 1.18}}, "agreement": "r²SCAN, PBEsol, RPBE and optB86b-vdW put the migration barrier from 1.59 to 1.63 eV, a spread of 2% of r²SCAN's value."}, "rates": {"about": "Each is log₁₀ of a rate in s⁻¹, as ν exp(−E/kT) with that functional's energy. ν is 3.3 THz, the frequency in a sine-shaped well of the limiting hop's r²SCAN height, length and mass. That leaves out the entropy and the number of equivalent hops, which can add two or more decades, and an error of 0.1 eV is 0.75 decades at 400 °C.", "one interstitial's passages over the highest saddle": {"100 °C": {"r²SCAN": -9.1, "PBEsol": -9.5, "RPBE": -9.0, "optB86b-vdW": -9.0}, "400 °C": {"r²SCAN": 0.6, "PBEsol": 0.3, "RPBE": 0.6, "optB86b-vdW": 0.6}, "800 °C": {"r²SCAN": 5.0, "PBEsol": 4.9, "RPBE": 5.0, "optB86b-vdW": 5.0}}}, "the lowest form, in r²SCAN": {"form": "The guest is on a site of Mo, 0.06 Å from its centre. Empty or shared site: Si (2.6 Å from the guest). An atom of Si (2.5 Å from the guest) lies off the sites, 2.18 Å from an atom of Si. An atom of Mo (3.3 Å from the guest) lies off the sites, 2.36 Å from an atom of Si.", "guest's nearest atoms' distances, Å": {"Si": [2.49, 2.63, 2.64, 2.65, 2.65, 2.66, 2.66, 2.67, 2.68, 2.78], "Mo": [3.22]}, "guest's moment, μB": 0.0, "relaxation volume, Å³": 30.6, "atoms around the guest (x y z from it, Å)": "Si 0.21 1.62 1.88; Si 1.62 -1.67 1.21; Si -1.67 -1.64 1.22; Si 1.63 1.62 -1.31; Si -1.62 -1.60 -1.34; Si -1.62 1.62 -1.35; Si 1.60 -1.62 -1.37; Si 0.00 0.00 -2.67; Si -0.02 -0.43 2.65; Si -1.93 1.60 1.20; Mo -0.02 -3.22 -0.05; Mo -3.25 -0.01 -0.06; Mo 2.50 1.61 1.32; Mo -0.01 3.26 -0.01; Mo 3.29 -0.20 -0.18"}, "the highest saddle, in r²SCAN": {"on a hop in which": "the guest moves 1.99 Å, an atom of Si moves 1.69 Å and an atom of Si moves 1.69 Å", "guest's nearest atoms' distances, Å": {"Si": [2.28, 2.28, 2.66, 2.66, 2.72, 2.72], "Mo": [2.51, 2.51]}, "guest's moment, μB": 0.0, "relaxation volume, Å³": 32.1, "atoms around the guest (x y z from it, Å)": "Si -2.04 0.98 -0.31; Si 2.04 -0.98 0.31; Mo -0.95 0.95 2.12; Mo 0.95 -0.95 -2.12; Si -0.73 -2.46 -0.70; Si 0.73 2.46 0.70; Si -2.41 -1.01 0.76; Si 2.41 1.01 -0.76; Mo 0.78 2.42 -1.98; Mo -0.78 -2.42 1.98; Mo -2.42 -0.80 -1.97; Mo 2.42 0.80 1.97; Si -0.78 0.78 -3.16; Si 0.78 -0.79 3.16"}, "path": {"about": "Energies here are r²SCAN's with the quicker settings, over form A, which is the lowest with the final ones. These hops can be repeated without end, and each round advances the guest by 1.6 Å along [0 1 0] on average.", "forms": {"A": {"energy, eV": 0.0, "form": "The guest is on a site of Mo, 0.06 Å from its centre. Empty or shared site: Si (2.6 Å from the guest). An atom of Si (2.5 Å from the guest) lies off the sites, 2.18 Å from an atom of Si. An atom of Mo (3.3 Å from the guest) lies off the sites, 2.36 Å from an atom of Si."}, "B": {"energy, eV": 0.38, "form": "The guest lies off the sites, 0.82 Å from the nearest. Empty or shared site: Si (0.8 Å from the guest). An atom of Si (2.4 Å from the guest) lies off the sites, 2.18 Å from an atom of Si."}}, "hops": [{"from": "B", "to": "B", "in which": "the guest moves 1.99 Å, an atom of Si moves 1.69 Å and an atom of Si moves 1.69 Å", "top, eV": 1.61}]}, "run_times": ["r²SCAN relaxation of the perfect supercell, in our DFT code (192 atoms): 129 s on 16 vCPUs (AMD EPYC).", "r²SCAN single points at the full cutoff, on the fine mesh with a search for lower electronic states, and on the coarse mesh, in our DFT code, 6 runs (192 to 193 atoms): 718 to 1,638 s each on 32 vCPUs (AMD EPYC, Intel Xeon).", "single points in PBEsol, RPBE, optB86b-vdW, in our DFT code, 2 runs (192 to 193 atoms): 216 to 2,534 s each on 8 vCPUs (AMD EPYC, AMD EPYC 9755).", "relaxations of a reference crystal or molecule in each functional, in our DFT code, 8 runs (1 to 8 atoms): 4 to 59 s each on 8 vCPUs (AMD EPYC).", "a search for forms and paths with the learned potential PET-OMat-S 1.0, which only proposes structures (193 atoms): 2,380 s on 8 vCPUs (AMD EPYC).", "a stretch of the search for the lowest path, which is many r²SCAN relaxations and elastic bands, in our DFT code, 6 runs (193 atoms): 163 to 4,168 s each on 16 vCPUs (AMD EPYC, Intel Xeon)."]}